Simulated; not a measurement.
{"film": "amorphous In–Ga–Zn oxide (In:Ga:Zn = 1:2:1)", "defect": "one added F", "series": "Added F atoms in amorphous In–Ga–Zn oxide (In:Ga:Zn = 1:2:1), from site to site", "method": "Plane-wave PAW DFT in our DFT code, at the one k-point (¼, ¼, ¼) and at the film's own fixed lattice. r²SCAN found the structures, with the middle of a smooth cutoff at 330 eV in the searches and then at 540 eV. HSE06, DD-PBE0 and HISS are single points at those structures, at 510 eV. DD-PBE0 has 1/ε∞ = 0.287 of exact exchange, by the film's calculated ε∞, and HISS is a double range-separated hybrid. An even number of electrons was relaxed without spin, and then tested for a lower magnetic state in r²SCAN, but not in the hybrids. \"HSE06, relaxed\" is no single point, but has each structure converged again in HSE06. At each charge DFT relaxed starting structures about the site. Where a first round of those gave a form of the wanted sort, with an even number of electrons, a learned potential proposed more. The lowest form of that sort was taken, which needn't be the lowest in the cell. Where hops were searched, it then settled, step by step, into any lower minimum that it reaches with its charge kept, either over less than 0.2 eV or, if that minimum is no hop away, by a way no higher than its lowest hop. The film wasn't annealed about it. Only the ion F⁻ was searched, between the film's atoms or in the place of an O that it pushes out. The first starts lay within about 3.5 Å of the chosen O, and were followed wherever they relaxed to. A hop moves the defect by over 1.5 Å, or changes which anions are bonded to each other. It keeps its charge all the way, and in r²SCAN has a barrier back of at least 0.15 eV. Ways on which the charge leaves for a band weren't aimed at, and don't count. A move of under 2.5 Å counts only if the ion both loses a metal and gains one. Changing places with an O was hardly searched. A hop may only cross the void that it's in, and leaving that can take several times as much, so the lowest doesn't show how mobile it is. A hop's barrier is r²SCAN's highest saddle over the start, with no zero-point energy or correction for images. Where it has several, those within 0.1 eV of that one were tested too, and some lower ones, as where its prefactor is large. Its rate adds the waiting time over any of them that lengthens the wait by a quarter or more in some method. An untested one may still be the slowest. A rate is along that one way, and counts no time in any minimum but the start. A hop's end may fall further. A single hop may be undone, so these aren't the activation energies of diffusion. Climbing-image nudged elastic bands (NEBs) ran towards the likeliest neighbouring minima. A saddle was sought at each hump, and any that converged was relaxed down both sides, until saddles, or NEBs with no hump, joined the two ends, or a few rounds had run. The lowest hops found are given, with each sort of end in turn. Rates are from harmonic transition-state theory with quantum modes and no thermal expansion, times Skodje and Truhlar's tunnelling factor for a parabolic barrier. A prefactor is one saddle's rate divided by exp(−barrier/kT), so it includes the zero-point energy, which the barrier leaves out. Every method's rate has r²SCAN's prefactor, in which any other mode within 15 cm⁻¹ of zero counts as 15. The modes are the whole cell's, at the lower cutoff. Structures and charges are r²SCAN's. A way that was still unjoined after a few rounds of NEBs was dropped, unless those put it under every joined hop, in which case more were run. In, Ga and Zn count as bonded to O, F or N within 2.65, 2.35 and 2.5 Å, and to Cl within 0.35 more. Two anions are bonded within 2.1 Å, or 2.3 with Cl. A metal's count of O leaves out an added O₂. Its bond to O is broken or made if it passes that length by 0.15 Å on both sides.", "film's_making": "The film is modelled by 8 cubic, periodic and stoichiometric cells of 171 atoms, with no surface and no hydrogen of their own. A learned potential cooled each from a melt, at 10 K/ps from 1,900 to 700 K, at no pressure. r²SCAN relaxed the cells to zero pressure, though a cube keeps a shear stress of about 1 GPa, and aged them: it put a vacancy (neutral, and +2) or a proton at each O, or a hydride beside each metal atom, relaxed, undid that and relaxed again, and kept any form that was over 0.04 eV lower with no O–O or metal–metal bond. A wider search can still find lower ones. A sputtered or ALD film isn't made so, and its structure may differ.", "known_errors": "At 14 sites of seven such defects in two compositions, r²SCAN's search was repeated with about twice the starts and paths. Two, of F and Cl in an O's place, found lower starts and hadn't ended. Of the others' 14 lowest barriers, eight stayed within 0.05 eV, and six fell, by 3 to 23%, so a lower hop is often missed. Converged again in cells four times as large, in r²SCAN at the lower cutoff, 13 barriers moved by 0.06 eV (root mean square; 4% of their mean), and one of them by about 20%. Another, which moves 26 atoms, didn't converge there. At the same structures, 94 r²SCAN barriers, none of them O₂'s, differed in VASP by 0.05 eV (root mean square; 4% of their mean), and the oxide ion's by 9%. Against the RPA at the same structures, 131 barriers of F, Cl, N₂ and the oxide ion differed by 8% in r²SCAN, 4% in HSE06, 5% in DD-PBE0 and 14% in HISS (root mean squares, over their mean of 1.3 eV). These defects' prefactors weren't tested, and nor was the harmonic approximation.", "lab_check": "We know of no measured barrier or rate that is surely this defect's, so these values are unchecked.", "cell": {"atoms": "In18 Ga36 Zn18 O99", "side_Å": 12.86, "film's_density_g/cm³": 5.66}, "site": "cell 1, site 136, an O that was chosen at random, apart from its cell's others", "charges": [{"charge": "−1", "start": {"it_is": "a fluoride ion", "its_anions": [{"atom": "F", "its_metals_(and_how_many_O_each_has)": "Ga at 2.11 Å (5 O), Zn at 2.12 Å (3 O), Ga at 2.34 Å (5 O), In at 2.49 Å (6 O)", "Bader_charge_e": -0.82}]}, "search": "21 relaxations at neighbouring places, 20 NEBs and 21 saddles, some of which may be the same", "hops": [{"hop": "F moves to another place", "its_move_Å": 2.77, "its_metals": {"kept": "In", "lost": "Ga2Zn", "gained": "InGa"}, "saddles_on_the_way": 1, "film's_change": {"furthest_move": "F by 2.77 Å", "move_over_0.5_Å": "1 F, 8 O and 2 Ga", "bonds_broken": "2 In–O, 2 Ga–O and 1 Zn–O", "bonds_made": "1 Ga–O and 1 Zn–O"}, "saddle": {"its_unstable_mode_moves_most": "F", "its_anions": [{"atom": "F", "its_metals_(and_how_many_O_each_has)": "Zn at 2.04 Å (3 O), In at 2.20 Å (5 O), In at 2.51 Å (5 O)", "Bader_charge_e": -0.81}], "atoms_within_3.5_Å_of_the_moving_F_xyz": "F 0.00 0.00 0.00; Zn 0.55 -0.70 -1.83; In -1.04 1.74 0.86; O -0.49 0.38 2.39; O 2.20 -0.76 -0.89; In 1.85 -1.24 1.16; O -1.94 1.51 -1.07; O 0.04 -2.39 1.45; Ga -1.50 -1.17 2.15; O -2.44 -1.43 0.59; O 0.29 2.94 -0.26; O -0.71 -2.07 -2.27; O 0.34 0.73 -3.07; Ga -1.95 -2.40 -0.87; In -0.42 2.41 -2.20; Ga 1.74 2.83 0.93", "imaginary_wavenumber_cm⁻¹": 76}, "end": {"it_is": "a fluoride ion", "its_anions": [{"atom": "F", "its_metals_(and_how_many_O_each_has)": "Ga at 2.01 Å (5 O), In at 2.27 Å (5 O), In at 2.33 Å (5 O)", "Bader_charge_e": -0.81}]}, "end_over_the_start_eV": {"r²SCAN": -0.16, "HSE06": -0.27, "DD-PBE0": -0.29, "HISS": -0.33, "HSE06, relaxed": -0.26}, "barrier_eV": {"r²SCAN": 0.88, "HSE06": 0.81, "DD-PBE0": 0.78, "HISS": 0.71, "HSE06, relaxed": 0.79}, "barrier's_range_across_methods": {"eV": 0.17, "percent_of_their_mean": 22}, "zero-point_change_eV": 0.05, "rates": {"100 °C": {"prefactor_THz": 0.18, "log10_of_the_rate_per_second": {"r²SCAN": -0.6, "HSE06": 0.4, "DD-PBE0": 0.7, "HISS": 1.7, "HSE06, relaxed": 0.6}, "range_in_decades": 2.4}, "250 °C": {"prefactor_THz": 0.23, "log10_of_the_rate_per_second": {"r²SCAN": 2.9, "HSE06": 3.6, "DD-PBE0": 3.9, "HISS": 4.6, "HSE06, relaxed": 3.8}, "range_in_decades": 1.7}, "400 °C": {"prefactor_THz": 0.26, "log10_of_the_rate_per_second": {"r²SCAN": 4.8, "HSE06": 5.4, "DD-PBE0": 5.6, "HISS": 6.1, "HSE06, relaxed": 5.5}, "range_in_decades": 1.3}}}, {"hop": "F moves to another place", "its_move_Å": 3.25, "its_metals": {"kept": "Zn", "lost": "InGa2", "gained": "Ga2"}, "saddles_on_the_way": 1, "film's_change": {"furthest_move": "F by 3.25 Å", "move_over_0.5_Å": "1 F, 8 O and 1 Ga", "bonds_broken": "3 Ga–O and 1 Zn–O", "bonds_made": "1 Ga–O and 2 Zn–O"}, "saddle": {"its_unstable_mode_moves_most": "F", "its_anions": [{"atom": "F", "its_metals_(and_how_many_O_each_has)": "Zn at 1.87 Å (4 O), Zn at 2.26 Å (4 O), In at 2.48 Å (6 O)", "Bader_charge_e": -0.8}], "atoms_within_3.5_Å_of_the_moving_F_xyz": "F 0.00 0.00 0.00; Zn -0.32 1.54 -1.01; Zn 0.27 -2.00 1.01; O -1.39 -2.01 -0.05; O -0.45 -0.68 2.32; O 1.17 2.14 0.29; In 1.29 0.79 1.96; O -1.62 -0.11 -1.94; Ga -2.54 -0.47 -0.28; O 2.09 -1.08 1.17; Ga -0.63 -1.79 -1.94; O 1.16 -2.11 -1.39; O -2.86 0.44 1.28; Ga 2.79 -1.50 -0.52; Ga -1.79 0.66 2.74; O -2.03 2.80 -0.32; O -0.47 2.05 2.80", "imaginary_wavenumber_cm⁻¹": 68}, "end": {"it_is": "a fluoride ion", "its_anions": [{"atom": "F", "its_metals_(and_how_many_O_each_has)": "Zn at 2.00 Å (4 O), Ga at 2.05 Å (5 O), Ga at 2.17 Å (4 O)", "Bader_charge_e": -0.81}]}, "end_over_the_start_eV": {"r²SCAN": 0.64, "HSE06": 0.7, "DD-PBE0": 0.73, "HISS": 0.8, "HSE06, relaxed": 0.71}, "barrier_eV": {"r²SCAN": 1.12, "HSE06": 1.22, "DD-PBE0": 1.25, "HISS": 1.35, "HSE06, relaxed": 1.22}, "barrier's_range_across_methods": {"eV": 0.24, "percent_of_their_mean": 19}, "zero-point_change_eV": -0.03, "rates": {"100 °C": {"prefactor_THz": 9.4, "log10_of_the_rate_per_second": {"r²SCAN": -2.1, "HSE06": -3.5, "DD-PBE0": -3.8, "HISS": -5.3, "HSE06, relaxed": -3.5}, "range_in_decades": 3.2}, "250 °C": {"prefactor_THz": 8.5, "log10_of_the_rate_per_second": {"r²SCAN": 2.2, "HSE06": 1.2, "DD-PBE0": 0.9, "HISS": -0.1, "HSE06, relaxed": 1.2}, "range_in_decades": 2.3}, "400 °C": {"prefactor_THz": 8.2, "log10_of_the_rate_per_second": {"r²SCAN": 4.5, "HSE06": 3.8, "DD-PBE0": 3.6, "HISS": 2.8, "HSE06, relaxed": 3.8}, "range_in_decades": 1.8}}}], "barriers_of_the_other_hops_that_were_found,_in_r²SCAN_at_the_lower_cutoff_eV": [1.33, 1.77, 2.58, 2.6], "notes": ["r²SCAN's search also met a minimum 0.68 eV under the start, with the defect 5.5 Å away and 4 of the atoms moved by over 0.5 Å."]}], "note_on_the_runs": "A run of rough relaxations has up to four, with the time of all and the steps of the longest.", "run_times": ["rough r²SCAN relaxations of a search, in our DFT code, 6 runs (172 atoms): 101 to 2,471 s each on 4 vCPUs (AMD EPYC, Intel Xeon).", "rough r²SCAN bands, with their saddles and descents, in our DFT code, 20 runs (172 atoms): 633 to 5,751 s each on 4 vCPUs (AMD EPYC, Intel Xeon).", "r²SCAN saddle search and single point, in our DFT code, 2 runs (172 atoms): 294 to 452 s each on 8 vCPUs (AMD EPYC, Intel Xeon).", "single points in HSE06, DD-PBE0, HISS, with the search for lower states, in our DFT code, 4 runs (172 atoms): 43 to 64 s each on one H100.", "HSE06 saddle search and single point, in our DFT code, 2 runs (172 atoms): 32 to 36 s each on one H100.", "r²SCAN relaxation and single point, in our DFT code, 2 runs (172 atoms): 192 to 377 s each on 8 vCPUs (AMD EPYC, Intel Xeon).", "HSE06 relaxation and single point, in our DFT code, 2 runs (172 atoms): 23 to 27 s each on one H100.", "the whole cell's rough r²SCAN force constants, by finite differences, in our DFT code, 3 runs (172 atoms): 221 to 235 s each on one H100."]}